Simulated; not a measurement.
{"reaction": "MoH2Cp2 + HOSiH2OSiH2OH → MoH(OSiH2OSiH2OH)Cp2 + H2", "site": "HOSiH2OSiH2OH stands for a pair of neighbouring silanols. The surface is silica.", "what": "Exchange. It breaks Mo–H and H–O, and makes Mo–O and H–H.", "abbreviations": {"Cp": "cyclopentadienyl, C5H5"}, "about": "In area-selective deposition, unwanted growth often starts at a few sites or flaws of the surface that should stay bare. This is one first reaction at such a site, of a precursor, a fragment of one, an inhibitor, a co-reactant or a by-product. The second reactant is a small molecule that stands for one site of a surface, and its other groups only cap the bonds that would go on into the solid. It's free in the gas, so it lacks the solid's stiffness, crowding and neighbouring sites, and a cap that bends round and binds can set a value or a trend. Each molecule is taken as a monomer, though some dimerise, as many of Al's do. The entropies and rates are those of two free molecules, so they don't give a chance of sticking to a surface. The reaction was listed by rule, so the same pair may react faster in another way, and its molecules may never have been made. A complex may be held by a cap, and needn't be the lowest. Formulas show which atoms were joined at the start, and no multiple bonds.", "method": {"program": "PySCF 2.15.1, in Gaussian basis sets with density fitting. Elements beyond Kr have scalar-relativistic core potentials, and lighter ones no relativity.", "search": "The learned potential OrbMol-v2 searched each molecule's shapes, conformers and spins. It sought the path from random guesses with the bonds half made, and by drawing the free molecules together, and followed each saddle down on both sides. Isomers of one complex are taken to interconvert freely.", "structures": "The lowest few forms of each molecule and the lowest path's saddles were relaxed in ωB97X-D3(BJ), in def2-TZVP with def2-SVP on C and H. So were that path's intermediates, and the reactants' complex and the deepest one where the potential binds them by over 34 kJ/mol, in one whole spin. That functional also gave the harmonic vibrations (by finite differences), the dipoles, the Mayer bond orders and the Hirshfeld charges, whose free atoms are spherical, spin-restricted Hartree–Fock ones.", "energies": "Single points on those structures in def2-TZVPD, with no counterpoise correction. ωB97M-V is the main method, and each molecule has the spin that is lowest in it. Open shells are unrestricted, and so is a singlet saddle, pair's complex or molecule with a partly filled d shell, where ωB97X-D3(BJ) finds that lower. Those states were tested for stability only in that functional, from which the others start. The d⁰ molecules of Cr, Ru and Os were tested too, unless a doubt says otherwise, but are taken as open shells only where all four functionals prefer that by 8 kJ/mol or more, since exact exchange favours it. Other singlet molecules are restricted and untested. r²SCAN has no exact exchange, and usually puts barriers too low. Spin–orbit coupling is left out, but for the levels of free O, OH and halogen atoms, which are from separate first-order PBE0 runs in our DFT code.", "thermal_terms": "Ideal gases at 1 bar, of rigid rotors with unscaled harmonic vibrations, each in one conformer. The entropy of modes under about 100 cm⁻¹ is damped by Grimme's formula. All the methods share these terms.", "rates": "Transition-state theory from the free reactants over each saddle, with Eckart's tunnelling. That is in series with their meeting, as hard spheres 5 Å across, and with the products' parting, by detailed balance with such a meeting (or for a single product, with its falling apart at kT/h). They're forward rates, in the limit of high pressure, with any complex in a steady state. An error of 10 kJ/mol changes one eightfold at 300 °C. The shared entropies' error can be tenfold too, and isn't in the spread."}, "known_errors": ["Against measurements on small molecules, ωB97M-V missed three of our five marks. Its reaction enthalpies are off by 7 kJ/mol on average (8%) in 27 cases with no transition metal, which passed, and by 20 (24%) in 14 with one, which missed. Its 16 rates of abstraction are off threefold on average, which passed. Its 12 other rates are off twentyfold, and their changes between like cases by 106%, which missed. The worst are its only two of transition metals: Ti(NMe2)4 with NH3 is ten million times too slow, for no known reason, and Fe(CO)4 with H2, which changes spin, 20,000 times too fast. Its 20 activation energies are off by 7 kJ/mol (42%), which missed. In that order CCSD(T), which lacks that Ti case, is off by 6%, 16%, elevenfold, eightfold and 21%. Four more cases have no calculated rate. Nearly all the rates are of silanes and germanes, and none is of Mo, W, Ru, Rh or Ir, nor of an exchange between centres, a silylation, an addition to an oxo or a transfer of O.", "In 47 random cases with a rate, most of them small, a separate search from other random starts gave one over ten times higher in 1 (2%), by 300,000 times, and over ten times lower in 2.", "DFT refines only the potential's lowest saddle for a stage, unless that fails. ", "No site's model was checked against a measurement on a surface. So a small difference between two sites may be chance."], "molecules": {"MoH2Cp2": {"spin": "singlet", "reacting_bonds": ["Mo–H 1.67 Å, order 0.84"], "charges_e": ["Mo +0.35"], "dipole_D": 1.38, "symmetry_number": 2}, "HOSiH2OSiH2OH": {"spin": "singlet", "reacting_bonds": ["H–O 0.97 Å, order 0.93"], "dipole_D": 2.44, "symmetry_number": 1}, "MoH(OSiH2OSiH2OH)Cp2": {"spin": "singlet", "reacting_bonds": ["Mo–O 2.07 Å, order 0.56"], "charges_e": ["Mo +0.51"], "dipole_D": 6.97, "symmetry_number": 1}, "H2": {"spin": "singlet", "reacting_bonds": ["H–H 0.76 Å, order 1.00"], "dipole_D": 0.0, "symmetry_number": 2}}, "reaction_enthalpy_at_298_K_kJ_mol": {"ωB97M-V": -16.0, "PW6B95-D3(BJ)": -21.0, "PBE0-D3(BJ)": -11.0, "r²SCAN-D4": -25.9, "range": "14.9 kJ/mol, 81% of their mean size", "signs": "agree"}, "of_which_zero_point_kJ_mol": -13.8, "reaction_entropy_at_298_K_J_mol_K": -77.5, "ωB97M-V_reaction_free_energy_at_1_bar_kJ_mol": {"100 °C": 13.5, "200 °C": 22.0, "300 °C": 30.3, "400 °C": 38.6}, "paths": [{"whole_spin": "singlet", "tries": 224, "path": "The lowest found. A lower one may exist.", "stages": [{"saddle_between": "the reactants' complex and the products' complex, by descents on the potential, whose saddle is like this one", "imaginary_mode_cm-1": "571i", "enthalpy_over_the_free_reactants_at_298_K_kJ_mol": {"ωB97M-V": 146.5, "PW6B95-D3(BJ)": 140.0, "PBE0-D3(BJ)": 147.8, "r²SCAN-D4": 136.3, "range": "11.5 kJ/mol, 8% of their mean size", "signs": "agree"}, "of_which_zero_point_kJ_mol": -6.1, "entropy_at_298_K_J_mol_K": -186.0, "parting": ["Mo–H 2.41 Å, order 0.20", "H–O 1.89 Å, order 0.00"], "forming": ["Mo–O 2.79 Å, order 0.15", "H–H 0.78 Å, order 0.79"], "other_bonds_between_the_two": ["Mo–H 2.41 Å, order 0.17"], "charge_on_the_first_reactants_atoms_e": 0.63, "structure_Å": "Mo 0.00 0.00 0.00; C -0.36 -2.21 0.44; H -1.12 -2.58 1.11; C 0.98 -1.82 0.80; H 1.41 -1.88 1.80; C 1.64 -1.44 -0.41; H 2.69 -1.16 -0.50; C 0.73 -1.59 -1.51; H 0.92 -1.33 -2.55; C -0.48 -2.07 -0.97; H -1.41 -2.20 -1.54; C 1.79 1.34 0.12; H 2.81 0.99 0.01; C 1.06 1.40 1.35; H 1.42 1.13 2.34; C -0.21 2.00 1.04; H -1.00 2.22 1.75; C -0.23 2.31 -0.35; H -1.09 2.66 -0.92; C 0.98 1.89 -0.93; H 1.24 1.94 -1.99; H -2.40 0.15 0.20; H -0.86 -0.20 1.39; O 0.55 0.67 -3.89; H -0.14 0.73 -3.17; Si -0.20 0.06 -5.22; H -0.30 1.08 -6.30; H 0.58 -1.10 -5.74; O -1.69 -0.45 -4.79; Si -2.50 -0.16 -3.36; H -3.01 -1.50 -2.92; H -3.69 0.67 -3.71; O -1.53 0.50 -2.27; H -2.32 0.30 -0.57"}], "lowest_complexes_found": [{"what": "the reactants' complex", "enthalpy_over_the_free_reactants_at_298_K_kJ_mol": {"ωB97M-V": -58.8, "PW6B95-D3(BJ)": -59.1, "PBE0-D3(BJ)": -61.7, "r²SCAN-D4": -58.3, "range": "3.4 kJ/mol, 6% of their mean size", "signs": "agree"}, "entropy_at_298_K_J_mol_K": -184.5, "parting": ["Mo–H 1.67 Å, order 0.81", "H–O 0.98 Å, order 0.88"], "forming": ["Mo–O 3.66 Å, order 0.00", "H–H 1.89 Å, order 0.00"], "charge_on_the_first_reactants_atoms_e": 0.2}]}], "rates": {"°C": [100, 200, 300, 400], "log10_rate_constant_cm3_per_molecule_and_s": {"ωB97M-V": [-36.6, -32.2, -29.4, -27.3], "PW6B95-D3(BJ)": [-35.7, -31.5, -28.8, -26.8], "PBE0-D3(BJ)": [-36.8, -32.4, -29.5, -27.4], "r²SCAN-D4": [-35.2, -31.1, -28.4, -26.5], "range": [1.6, 1.3, 1.1, 0.9]}, "ωB97M-V_log10_chance_per_collision": [-27.0, -22.7, -19.9, -17.8], "ωB97M-V_limited_at_300_°C_by": "a saddle", "ωB97M-V_tunnelling_factor_at_the_highest_saddle": [1.2, 1.1, 1.1, 1.1]}, "doubts": ["Some of these results are doubtful; see the notes after them."], "notes_on_the_results": {"doubts": ["The proton passes straight from the first OH. "]}, "run_times": ["search over shapes, conformers and spins, with the learned potential OrbMol-v2, 3 runs (2 to 23 atoms): 12 to 127 s each on 4 vCPUs (Intel Xeon).", "ωB97X-D3(BJ) relaxations and vibrations, and single points in four functionals, in PySCF, 2 runs (11 to 23 atoms): 267 to 2,501 s each on 8 vCPUs (AMD EPYC).", "search over shapes, conformers and spins, with the learned potential OrbMol-v2 (32 atoms): 400 s on 16 vCPUs (AMD EPYC).", "ωB97X-D3(BJ) relaxations and vibrations, and single points in four functionals, in PySCF (32 atoms): 5,970 s on 32 vCPUs (AMD EPYC).", "ωB97X-D3(BJ) relaxations and vibrations, and single points in four functionals, in PySCF (2 atoms): 8 s on 4 vCPUs (AMD EPYC).", "search for a reaction's path, with the learned potential OrbMol-v2, 2 runs (34 atoms): 2,594 to 5,357 s each on 16 vCPUs (AMD EPYC).", "ωB97X-D3(BJ) saddle search and vibrations, and single points in four functionals, in PySCF (34 atoms): 4,601 s on 32 vCPUs (Intel Xeon).", "ωB97X-D3(BJ) relaxation of a complex, its vibrations, and single points in four functionals, in PySCF (34 atoms): 5,309 s on 32 vCPUs (AMD EPYC)."]}